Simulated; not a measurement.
{"reaction": "In(OH)2F + H2O → In(OH)3 + HF", "what": "Protolysis in the gas: the OH of H2O takes the place of F on In, and that leaves with its H.", "about": "One reaction of two uncharged molecules in the gas. The first is a precursor for atomic layer or chemical vapour deposition, a fragment of one or the product of its earlier exchanges, and the other a co-reactant, etchant, by-product or radical that it may meet. Such reactions run where doses overlap, and are only analogues of those on a surface. The reaction was listed by rule, so the same pair may react faster in another way, and its molecules may never have been made. Each is taken as a monomer, though some, such as BH3 and many of Al's, dimerise. Formulas show which atoms are joined, and no multiple bonds.", "method": {"program": "PySCF 2.15.1, in Gaussian basis sets with density fitting. Elements beyond Kr have scalar-relativistic core potentials, and lighter ones no relativity.", "search": "The learned potential OrbMol-v2 searched each molecule's shapes, conformers and spins. It sought the path from random guesses with the bonds half made, and by drawing the free molecules together, and followed each saddle down on both sides. Isomers of one complex are taken to interconvert freely.", "structures": "The lowest few forms of each molecule and the lowest path's saddles were relaxed in ωB97X-D3(BJ), in def2-TZVP with def2-SVP on C and H. So were that path's intermediates, and the reactants' complex and the deepest one where the potential binds them by over 34 kJ/mol, in one whole spin. That functional also gave the harmonic vibrations (by finite differences), the dipoles, the Mayer bond orders and the Hirshfeld charges, whose free atoms are spherical, spin-restricted Hartree–Fock ones.", "energies": "Single points on those structures in def2-TZVPD, with no counterpoise correction. ωB97M-V is the main method, and each molecule has the spin that is lowest in it. Open shells are unrestricted, and so is a singlet saddle, pair's complex or molecule with a partly filled d shell, where ωB97X-D3(BJ) finds that lower. Those states were tested for stability only in that functional, from which the others start. The d⁰ molecules of Cr, Ru and Os were tested too, unless a doubt says otherwise, but are taken as open shells only where all four functionals prefer that by 8 kJ/mol or more, since exact exchange favours it. Other singlet molecules are restricted and untested. r²SCAN has no exact exchange, and usually puts barriers too low. Spin–orbit coupling is left out, but for the levels of free O, OH and halogen atoms, which are from separate first-order PBE0 runs in our DFT code.", "CCSD(T)": "On restricted Hartree–Fock orbitals with a frozen core, in def2-TZVPP, plus MP2's change on going to def2-QZVPP. It isn't extrapolated to a complete basis. Transition metals' outer s and p shells, and the d shells of Ga to Br and In to I, are correlated in these valence bases with no counterpoise correction, which overbinds their saddles and complexes (by up to 26 kJ/mol, or 39%, in a few tests in MP2).", "thermal_terms": "Ideal gases at 1 bar, of rigid rotors with unscaled harmonic vibrations, each in one conformer. The entropy of modes under about 100 cm⁻¹ is damped by Grimme's formula. All the methods share these terms.", "rates": "Transition-state theory from the free reactants over each saddle, with Eckart's tunnelling. That is in series with their meeting, as hard spheres 5 Å across, and with the products' parting, by detailed balance with such a meeting (or for a single product, with its falling apart at kT/h). They're forward rates, in the limit of high pressure, with any complex in a steady state. An error of 10 kJ/mol changes one eightfold at 300 °C. The shared entropies' error can be tenfold too, and isn't in the spread."}, "known_errors": ["Against measurements on small molecules, ωB97M-V missed three of our five marks. Its reaction enthalpies are off by 7 kJ/mol on average (8%) in 27 cases with no transition metal, which passed, and by 20 (24%) in 14 with one, which missed. Its 16 rates of abstraction are off threefold on average, which passed. Its 12 other rates are off twentyfold, and their changes between like cases by 106%, which missed. The worst are its only two of transition metals: Ti(NMe2)4 with NH3 is ten million times too slow, for no known reason, and Fe(CO)4 with H2, which changes spin, 20,000 times too fast. Its 20 activation energies are off by 7 kJ/mol (42%), which missed. In that order CCSD(T), which lacks that Ti case, is off by 6%, 16%, elevenfold, eightfold and 21%. Four more cases have no calculated rate. Nearly all the rates are of silanes and germanes, and none is of Mo, W, Ru, Rh or Ir, nor of an exchange between centres, a silylation, an addition to an oxo or a transfer of O.", "In 47 random cases with a rate, most of them small, a separate search from other random starts gave one over ten times higher in 1 (2%), by 300,000 times, and over ten times lower in 2.", "DFT refines only the potential's lowest saddle for a stage, unless that fails. "], "molecules": {"In(OH)2F": {"spin": "singlet", "reacting_bonds": ["In–F 1.95 Å, order 0.83"], "charges_e": ["In +0.88"], "dipole_D": 0.23, "symmetry_number": 2}, "H2O": {"spin": "singlet", "reacting_bonds": ["H–O 0.96 Å, order 1.00"], "dipole_D": 2.05, "symmetry_number": 2}, "In(OH)3": {"spin": "singlet", "reacting_bonds": ["In–O 1.97 Å, order 1.04"], "charges_e": ["In +0.83"], "dipole_D": 0.01, "symmetry_number": 3}, "HF": {"spin": "singlet", "reacting_bonds": ["H–F 0.93 Å, order 0.97"], "dipole_D": 1.9, "symmetry_number": 1}}, "reaction_enthalpy_at_298_K_kJ_mol": {"ωB97M-V": 30.9, "PW6B95-D3(BJ)": 32.0, "PBE0-D3(BJ)": 30.4, "r²SCAN-D4": 33.7, "CCSD(T)": 24.8, "range": "8.9 kJ/mol, 29% of their mean size", "signs": "agree"}, "of_which_zero_point_kJ_mol": -2.0, "reaction_entropy_at_298_K_J_mol_K": -11.4, "ωB97M-V_reaction_free_energy_at_1_bar_kJ_mol": {"100 °C": 35.2, "200 °C": 36.1, "300 °C": 36.9, "400 °C": 37.6}, "paths": [{"whole_spin": "singlet", "tries": 76, "path": "The lowest found. A lower one may exist.", "stages": [{"no_barrier": "On the potential the free products can fall together into the reactants' complex with no barrier. ωB97X-D3(BJ) single points at 20 places on that approach, from +0 to -125 kJ/mol over those molecules in their lowest spins, show none over 4 kJ/mol, though one between two of them wouldn't show, and that functional and basis tend to bind more than ωB97M-V does."}], "lowest_complexes_found": [{"what": "the reactants' complex", "enthalpy_over_the_free_reactants_at_298_K_kJ_mol": {"ωB97M-V": -76.8, "PW6B95-D3(BJ)": -70.4, "PBE0-D3(BJ)": -71.7, "r²SCAN-D4": -77.3, "range": "6.9 kJ/mol, 9% of their mean size", "signs": "agree"}, "entropy_at_298_K_J_mol_K": -123.1, "parting": ["In–F 1.97 Å, order 0.77", "H–O 0.97 Å, order 0.94"], "forming": ["In–O 2.30 Å, order 0.36", "H–F 2.41 Å, order 0.02"], "charge_on_the_first_reactants_atoms_e": -0.2}]}], "rates": {"no_saddle": "The methods enter only by the reaction's free energy, so their agreement says nothing of the rate's error.", "°C": [100, 200, 300, 400], "log10_rate_constant_cm3_per_molecule_and_s": {"ωB97M-V": [-14.2, -13.2, -12.6, -12.1], "PW6B95-D3(BJ)": [-14.4, -13.3, -12.6, -12.2], "PBE0-D3(BJ)": [-14.1, -13.2, -12.5, -12.0], "r²SCAN-D4": [-14.6, -13.5, -12.8, -12.3], "CCSD(T)": [-13.4, -12.5, -12.0, -11.6], "range": [1.2, 1.0, 0.8, 0.7]}, "ωB97M-V_log10_chance_per_collision": [-4.9, -4.0, -3.4, -2.9], "ωB97M-V_limited_at_300_°C_by": "the products' parting, so this is only a ceiling, and the need to line up can make the real rate far lower"}, "run_times": ["search over shapes, conformers and spins, with the learned potential OrbMol-v2, 4 runs (2 to 7 atoms): 12 to 23 s each on 4 vCPUs (AMD EPYC, Intel Xeon).", "ωB97X-D3(BJ) relaxations and vibrations, and single points in four functionals, in PySCF, 2 runs (6 to 7 atoms): 156 to 174 s each on 8 vCPUs (AMD EPYC).", "ωB97X-D3(BJ) relaxations and vibrations, and single points in four functionals, in PySCF, 2 runs (2 to 3 atoms): 10 to 18 s each on 4 vCPUs (AMD EPYC).", "search for a reaction's path, with the learned potential OrbMol-v2 (9 atoms): 299 s on 16 vCPUs (Intel Xeon).", "ωB97X-D3(BJ) single points along a path, in PySCF (9 atoms): 137 s on 8 vCPUs (AMD EPYC).", "ωB97X-D3(BJ) relaxation of a complex, its vibrations, and single points in four functionals, in PySCF (9 atoms): 280 s on 8 vCPUs (AMD EPYC).", "CCSD(T) in a triple-zeta basis, and MP2 in that and a quadruple-zeta one, in PySCF, 2 runs (6 to 7 atoms): 100 to 230 s each on 8 vCPUs (AMD EPYC).", "CCSD(T) in a triple-zeta basis, and MP2 in that and a quadruple-zeta one, in PySCF, 2 runs (2 to 3 atoms): 4 to 5 s each on 4 vCPUs (AMD EPYC)."]}